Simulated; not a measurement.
{"material": "I4/mmm Sr₂TiO₄(001) on I4₁/amd TiO₂(112)", "family": "junctions of semiconductors and insulators", "design": {"substrate": "TiO2 I4_1/amd", "film": "Sr2TiO4", "fit": 1}, "method": "One abrupt interface between two stoichiometric slabs in vacuum, at 0 K, with the film strained to the substrate. Indices are on the axes of each space group's standard setting. Each crystal was relaxed beforehand in r²SCAN+rVV10 in VASP. The learned potential PET-MAD ranked its faces and endings, and with D3 chose the arrangement, and but for magnetic metals and some other magnets set the film's thinning and inner displacements and each slab's far face, which DFT holds as they are. r²SCAN+rVV10 in our DFT code (PAW, 480 eV, dipole correction) relaxed up to 6 Å on each side of the interface, and the same atoms of each slab alone, for up to three pairs of endings. The values are those of the pair with the highest work of separation less the cost of its two cuts, which is the potential's less what the bare slabs gain in DFT. Band edges are those of the unstrained bulk crystals in HSE06, plus any spin–orbit shift from r²SCAN in VASP, lined up by the atoms' potentials in each slab's middle, and followed to the interface along any field there.", "check_against_measurements": {"summary": "The valence offsets were compared with published measurements on 103 pairs, whatever face was measured, and the conduction offsets on 40, many of them derived from measured gaps. They were 0.91 and 0.93 eV off (root mean square). Half of the valence offsets were within 0.38 eV, but 19 missed by over 1 eV, and the worst by 3.9 eV. Sorted afterwards, those with a face that is said to be made neutral by a partly filled plane, or with a warning of a field, did no better than predicting no change, and those with a gap of over 6 eV were about 1.2 eV off. The work and the dipole are unchecked. About a fifth of the library was added after this comparison: most of its magnets, ordered alloys and semimetals, every crystal of over 24 atoms, and those with Pr, Nd or a noble gas.", "properties": {"valence offset": {"bar": "missed, with a mean error in a change of 0.92 eV, against a bar of 0.35 and 1.76 for predicting no change", "least_change_taken_as_resolved": "0.95 eV"}, "conduction offset": {"bar": "missed, with a mean error in a change of 0.70 eV, against a bar of 0.35 and 1.42 for predicting no change", "least_change_taken_as_resolved": "0.95 eV"}}}, "known_limit": "Our DFT code often warns that a k-mesh, which is shifted off Γ, lacks the crystal's symmetry. For 107 bulk crystals with that warning, the HSE06 gaps were within 0.1 eV of VASP's. Its effect on the slabs is untested.", "warnings": ["Nothing tests how far the two crystals would react in time, or whether this interface could be grown. Other faces, endings or oxygen contents can give very different values."], "caution": "Some of these results are doubtful; see the notes after them.", "substrate": {"formula": "TiO2", "space_group": "I4_1/amd", "lattice_lengths_A": [3.785, 3.785, 9.516], "face": "(112)", "cells_in_the_ending": 1, "outer_planes_before_relaxing": "O₂, Ti₂ at 1.0 Å, O₂ at 1.9 Å, O₂ at 2.3 Å", "on_the_relaxed_bare_face": "each element's outermost atom lies at a depth of 0.0 Å for O and 1.0 Å for Ti", "hse06_gap_eV": 3.59, "r2scan_rvv10_gap_without_spin_orbit_coupling_eV": 2.48, "spin_orbit_coupling_included": false, "bare_ionisation_energy_eV": 8.77, "bare_electron_affinity_eV": 5.17}, "film": {"formula": "Sr2TiO4", "space_group": "I4/mmm", "lattice_lengths_A": [3.881, 3.881, 12.579], "face": "(001)", "cells_in_the_ending": 1, "outer_planes_before_relaxing": "SrO, TiO₂ at 2.0 Å", "on_the_relaxed_bare_face": "each element's outermost atom lies at a depth of 0.0 Å for O, 0.2 Å for Sr and 2.0 Å for Ti", "note": "The lattice lengths are the unstrained crystal's, and the bare levels the strained film's.", "hse06_gap_eV": 3.53, "r2scan_rvv10_gap_without_spin_orbit_coupling_eV": 2.43, "spin_orbit_coupling_included": true, "bare_ionisation_energy_eV": 4.78, "bare_electron_affinity_eV": 1.25}, "fit": "2 cells of Sr₂TiO₄(001) on 1 of TiO₂(112), with [110] along [1-10], in 29.2 Å² and 90 atoms; the film is strained by −0.5% and −2.5% in the plane and +1.2% along its normal", "values": {"valence_offset_eV": 2.64, "conduction_offset_eV": 2.58, "work_of_separation_J_per_m2": 0.8, "shortest_distance_across_A": 2.47, "interface_dipole_eV": -1.34, "alignment": "staggered (type II), with the lower conduction edge in TiO₂ and the higher valence edge in Sr₂TiO₄"}, "standard_errors": {"valence_offset_eV": 0.2, "conduction_offset_eV": 0.2, "interface_dipole_eV": 0.2}, "definitions": {"valence_offset_eV": "The film's valence edge less the substrate's.", "conduction_offset_eV": "The film's conduction edge less the substrate's.", "work_of_separation_J_per_m2": "The energy to part the interface into two relaxed slabs, with the film still strained.", "shortest_distance_across_A": "The shortest distance between an atom of the substrate and one of the film.", "interface_dipole_eV": "How far joining raises the film's levels against the substrate's, from where a common vacuum level puts them.", "standard_errors": "Rough allowances for tied endings, a field in a slab, charge in r²SCAN's bands or a semimetal's gap on the k-mesh. They aren't statistical, and leave out the method's own error."}, "search": ["the learned potential PET-MAD, with D3's dispersion, relaxed 32 placings, and has a work of separation of 1.02 J/m² for this one", "TiO₂ ends, before relaxing and in one cell of its face, in O₂, Ti₂ at 1.0 Å, O₂ at 1.9 Å, O₂ at 2.3 Å", "Sr₂TiO₄ ends, before relaxing and in one cell of its face, in SrO, TiO₂ at 2.0 Å"], "other_endings": [], "bonding": "shortest distance across 2.47 Å (Sr–O, the film's atom first); contacts within 1.17 times their covalent radii and 0.7 Å of both atoms' shortest: Sr–O 6.8 per nm² at 2.47 Å", "structure": {"cell_A": [[5.353, 0.0, 0.0], [0.0, 5.459, 0.0], [0.0, 0.0, 50.4]], "symbols": "O O Ti Ti O O O O Ti Ti O O O O Ti Ti O O O O Ti Ti O O O O Ti Ti O O O O Ti Ti O O O O Ti Ti O O O O Ti Ti O O O Sr Ti O O Sr O O Sr Ti O O Sr O O Sr Ti O O Sr O O Sr Ti O O Sr O O Sr Ti O O Sr O O Sr Ti O O Sr O", "substrate_atoms": 48, "positions_from_the_learned_potential_A": [[4.09, 4.95, 6.67], [5.28, 2.22, 6.66], [4.23, 1.0, 7.65], [5.14, 3.73, 7.65], [0.07, 0.15, 8.65], [3.95, 2.88, 8.65], [1.33, 3.52, 8.91], [2.68, 0.79, 8.91], [1.42, 5.18, 9.93], [2.59, 2.45, 9.93], [2.69, 4.19, 10.9], [1.33, 1.46, 10.9], [3.99, 2.12, 11.28], [0.02, 4.85, 11.28], [4.01, 3.83, 12.25], [5.35, 1.1, 12.25], [5.35, 2.83, 13.22], [4.01, 0.1, 13.22], [1.34, 0.79, 13.61], [2.68, 3.52, 13.61], [1.34, 2.52, 14.58], [2.68, 5.25, 14.58], [2.68, 1.52, 15.55], [1.34, 4.25, 15.55], [4.01, 4.94, 15.94], [5.35, 2.21, 15.94], [4.01, 1.21, 16.91], [5.35, 3.94, 16.91], [5.35, 0.21, 17.88], [4.01, 2.94, 17.88], [1.34, 3.62, 18.27], [2.68, 0.9, 18.27], [1.34, 5.35, 19.24], [2.68, 2.62, 19.24], [2.71, 4.34, 20.23], [1.29, 1.61, 20.23], [3.98, 2.24, 20.63], [0.02, 4.97, 20.63], [4.08, 4.0, 21.56], [5.29, 1.27, 21.55], [5.3, 2.9, 22.65], [4.06, 0.17, 22.65], [1.33, 0.87, 22.83], [2.67, 3.61, 22.83], [1.5, 2.76, 23.84], [2.51, 0.03, 23.84], [2.65, 1.59, 24.8], [1.37, 4.31, 24.81], [0.65, 2.15, 43.74], [0.66, 4.89, 43.58], [0.66, 2.15, 41.77], [4.67, 0.78, 41.76], [1.99, 0.78, 41.76], [0.66, 4.89, 39.89], [0.65, 2.15, 39.75], [0.66, 4.88, 37.41], [0.66, 2.15, 37.26], [0.66, 4.88, 35.39], [2.0, 0.79, 35.4], [4.67, 0.79, 35.39], [0.66, 2.15, 33.53], [0.66, 4.88, 33.38], [0.68, 2.15, 31.08], [0.66, 4.89, 30.88], [0.65, 2.15, 29.0], [4.64, 0.82, 29.08], [1.96, 0.75, 29.02], [0.65, 4.88, 27.17], [0.59, 2.14, 27.08], [3.33, 4.88, 43.74], [3.34, 2.16, 43.58], [3.33, 4.88, 41.77], [1.99, 3.51, 41.76], [4.67, 3.51, 41.76], [3.33, 2.16, 39.89], [3.33, 4.88, 39.75], [3.33, 2.15, 37.41], [3.33, 4.88, 37.26], [3.33, 2.15, 35.39], [4.67, 3.52, 35.4], [1.99, 3.52, 35.39], [3.33, 4.88, 33.53], [3.33, 2.15, 33.38], [3.31, 4.88, 31.08], [3.33, 2.16, 30.88], [3.34, 4.88, 29.0], [2.03, 3.48, 29.01], [4.71, 3.56, 29.08], [3.34, 2.15, 27.17], [3.41, 4.87, 27.08]], "relaxed_positions_A": [[4.09, 4.95, 6.67], [5.28, 2.22, 6.66], [4.23, 1.0, 7.65], [5.14, 3.73, 7.65], [0.07, 0.15, 8.65], [3.95, 2.88, 8.65], [1.33, 3.52, 8.91], [2.68, 0.79, 8.91], [1.42, 5.18, 9.93], [2.59, 2.45, 9.93], [2.69, 4.19, 10.9], [1.33, 1.46, 10.9], [3.99, 2.12, 11.28], [0.02, 4.85, 11.28], [4.01, 3.83, 12.25], [5.35, 1.1, 12.25], [5.35, 2.83, 13.22], [4.01, 0.1, 13.22], [1.34, 0.79, 13.61], [2.68, 3.52, 13.61], [1.34, 2.52, 14.58], [2.68, 5.25, 14.58], [2.68, 1.52, 15.55], [1.34, 4.25, 15.55], [4.01, 4.94, 15.94], [5.35, 2.21, 15.94], [4.01, 1.21, 16.91], [5.35, 3.94, 16.91], [5.35, 0.21, 17.88], [4.01, 2.94, 17.88], [1.34, 3.62, 18.27], [2.68, 0.9, 18.27], [1.34, 5.35, 19.24], [2.68, 2.62, 19.24], [2.7, 4.34, 20.21], [1.31, 1.61, 20.21], [4.0, 2.26, 20.61], [0.01, 4.99, 20.61], [4.06, 4.0, 21.58], [5.31, 1.27, 21.58], [5.29, 2.92, 22.64], [4.08, 0.2, 22.64], [1.35, 0.91, 22.84], [2.66, 3.64, 22.84], [1.47, 2.79, 23.87], [2.54, 0.06, 23.87], [2.7, 1.65, 24.74], [1.31, 4.38, 24.74], [0.66, 2.22, 43.55], [0.67, 4.96, 43.4], [0.66, 2.22, 41.59], [4.68, 0.85, 41.58], [2.0, 0.85, 41.58], [0.67, 4.96, 39.71], [0.66, 2.22, 39.56], [0.66, 4.95, 37.22], [0.66, 2.22, 37.07], [0.66, 4.95, 35.21], [2.0, 0.86, 35.21], [4.68, 0.86, 35.21], [0.66, 2.22, 33.35], [0.66, 4.95, 33.2], [0.68, 2.22, 30.87], [0.67, 4.95, 30.73], [0.66, 2.23, 28.85], [4.66, 0.88, 28.89], [1.99, 0.84, 28.84], [0.64, 4.96, 27.05], [0.61, 2.22, 26.86], [3.34, 4.95, 43.55], [3.34, 2.23, 43.4], [3.34, 4.95, 41.59], [2.0, 3.58, 41.58], [4.68, 3.58, 41.58], [3.34, 2.23, 39.71], [3.34, 4.95, 39.56], [3.34, 2.22, 37.22], [3.34, 4.95, 37.07], [3.34, 2.22, 35.21], [4.68, 3.59, 35.21], [2.0, 3.58, 35.21], [3.34, 4.95, 33.35], [3.34, 2.22, 33.2], [3.32, 4.95, 30.87], [3.34, 2.22, 30.73], [3.34, 4.96, 28.85], [2.02, 3.57, 28.84], [4.7, 3.61, 28.89], [3.36, 2.23, 27.05], [3.39, 4.95, 26.86]], "largest_force_eV_per_A": 0.035}, "notes_on_the_results": {"warnings": ["In r²SCAN's narrower gaps the two crystals' bands overlap, so charge that passes between them may make the offsets too small."]}, "run_times": ["structure search with the learned potential PET-MAD and D3 (90 atoms): 138 s on 16 vCPUs (AMD EPYC).", "r²SCAN+rVV10 potentials and edges of a bulk crystal in our DFT code, 2 runs (6 to 7 atoms): 4 to 7 s each on 16 vCPUs (AMD EPYC, Intel Xeon).", "HSE06 band edges of a bulk crystal in our DFT code, 2 runs (6 to 7 atoms): 5 to 8 s each on 16 vCPUs (AMD EPYC).", "r²SCAN+rVV10 relaxation of a slab in our DFT code, 3 runs (42 to 90 atoms): 32 to 1,020 s each on 16 vCPUs (AMD EPYC, Intel Xeon).", "r²SCAN+rVV10 single point of a slab in our DFT code, 3 runs (42 to 90 atoms): 10 to 65 s each on 16 vCPUs (AMD EPYC)."]}